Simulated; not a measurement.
{"material": "R-3m GeSb₂Te₄(0001) on Pbca ZnAs(001)", "family": "junctions of semiconductors and insulators", "design": {"substrate": "ZnAs", "film": "GeSb2Te4", "fit": 1}, "method": "One abrupt interface between two stoichiometric slabs in vacuum, at 0 K, with the film strained to the substrate. Indices are on the axes of each space group's standard setting. Each crystal was relaxed beforehand in r²SCAN+rVV10 in VASP. The learned potential PET-MAD ranked its faces and endings, and with D3 chose the arrangement, and but for magnetic metals and some other magnets set the film's thinning and inner displacements and each slab's far face, which DFT holds as they are. r²SCAN+rVV10 in our DFT code (PAW, 480 eV, dipole correction) relaxed up to 6 Å on each side of the interface, and the same atoms of each slab alone, for up to three pairs of endings. The values are those of the pair with the highest work of separation less the cost of its two cuts, which is the potential's less what the bare slabs gain in DFT. Band edges are those of the unstrained bulk crystals in HSE06, plus any spin–orbit shift, lined up by the atoms' potentials in each slab's middle, and followed to the interface along any field there. The spin–orbit shifts of GeSb₂Te₄ are HSE06's own, on that build. They're how far the whole zone's edges move, against the mean potential, when the coupling is turned on. The spin–orbit shifts of ZnAs are from r²SCAN in VASP.", "check_against_measurements": {"summary": "The valence offsets were compared with published measurements on 103 pairs, whatever face was measured, and the conduction offsets on 40, many of them derived from measured gaps. They were 0.91 and 0.93 eV off (root mean square). Half of the valence offsets were within 0.38 eV, but 19 missed by over 1 eV, and the worst by 3.9 eV. Sorted afterwards, those with a face that is said to be made neutral by a partly filled plane, or with a warning of a field, did no better than predicting no change, and those with a gap of over 6 eV were about 1.2 eV off. The work and the dipole are unchecked. About a fifth of the library was added after this comparison: most of its magnets, ordered alloys and semimetals, every crystal of over 24 atoms, and those with Pr, Nd or a noble gas.", "properties": {"valence offset": {"bar": "missed, with a mean error in a change of 0.92 eV, against a bar of 0.35 and 1.76 for predicting no change", "least_change_taken_as_resolved": "0.95 eV"}, "conduction offset": {"bar": "missed, with a mean error in a change of 0.70 eV, against a bar of 0.35 and 1.42 for predicting no change", "least_change_taken_as_resolved": "0.95 eV"}}}, "known_limit": "Our DFT code often warns that a k-mesh, which is shifted off Γ, lacks the crystal's symmetry. For 107 bulk crystals with that warning, the HSE06 gaps were within 0.1 eV of VASP's. Its effect on the slabs is untested.", "warnings": ["GeSb₂Te₄ is a small ordered cell, which stands for a crystal whose mixed atoms are usually disordered. Its gap and band edges may differ from a random one's by a few tenths of an eV.", "Nothing tests how far the two crystals would react in time, or whether this interface could be grown. Other faces, endings or oxygen contents can give very different values."], "caution": "Some of these results are doubtful; see the notes after them.", "substrate": {"formula": "ZnAs", "space_group": "Pbca", "lattice_lengths_A": [5.661, 7.215, 7.531], "face": "(001)", "cells_in_the_ending": 1, "outer_planes_before_relaxing": "Zn₂As₂, Zn₂As₂ at 1.9 Å", "on_the_relaxed_bare_face": "each element's outermost atom lies at a depth of 0.0 Å for As and 0.6 Å for Zn", "hse06_gap_eV": 0.91, "r2scan_rvv10_gap_without_spin_orbit_coupling_eV": 0.78, "spin_orbit_coupling_included": true, "bare_ionisation_energy_eV": 4.86, "bare_electron_affinity_eV": 3.95}, "film": {"formula": "GeSb2Te4", "space_group": "R-3m", "lattice_lengths_A": [4.26, 4.26, 41.25], "face": "(0001)", "cells_in_the_ending": 1, "outer_planes_before_relaxing": "Te, Sb at 1.7 Å", "on_the_relaxed_bare_face": "each element's outermost atom lies at a depth of 0.0 Å for Te, 1.7 Å for Sb and 5.4 Å for Ge", "note": "The lattice lengths are the unstrained crystal's, and the bare levels the strained film's.", "hse06_gap_eV": 0.12, "r2scan_rvv10_gap_without_spin_orbit_coupling_eV": 0.31, "spin_orbit_coupling_included": true, "bare_ionisation_energy_eV": 4.52, "bare_electron_affinity_eV": 4.4}, "fit": "8 cells of GeSb₂Te₄(0001) on 3 of ZnAs(001), with [10-10] along [010], in 122.5 Å² and 256 atoms; the film is strained by −0.3% and −2.2% in the plane and +1.4% along its normal", "values": {"valence_offset_eV": -0.05, "conduction_offset_eV": -0.83, "work_of_separation_J_per_m2": 0.34, "shortest_distance_across_A": 2.89, "interface_dipole_eV": -0.38, "alignment": "between types I and II, as the two valence edges are nearly level"}, "standard_errors": {}, "definitions": {"valence_offset_eV": "The film's valence edge less the substrate's.", "conduction_offset_eV": "The film's conduction edge less the substrate's.", "work_of_separation_J_per_m2": "The energy to part the interface into two relaxed slabs, with the film still strained.", "shortest_distance_across_A": "The shortest distance between an atom of the substrate and one of the film.", "interface_dipole_eV": "How far joining raises the film's levels against the substrate's, from where a common vacuum level puts them."}, "search": ["the learned potential PET-MAD, with D3's dispersion, relaxed 32 placings, and has a work of separation of 0.38 J/m² for this one", "ZnAs ends, before relaxing and in one cell of its face, in Zn₂As₂, Zn₂As₂ at 1.9 Å", "GeSb₂Te₄ ends, before relaxing and in one cell of its face, in Te, Sb at 1.7 Å"], "other_endings": [], "bonding": "shortest distance across 2.89 Å (Te–Zn, the film's atom first); contacts within 1.17 times their covalent radii and 0.7 Å of both atoms' shortest: Te–Zn 3.3 per nm² at 2.89–2.95 Å", "structure": {"cell_A": [[0.0, 7.215, 0.0], [-16.983, 0.0, 0.0], [0.0, 0.0, 61.44]], "symbols": "Zn Zn As As As As Zn Zn Zn Zn As As As As Zn Zn Zn Zn As As As As Zn Zn Zn Zn As As As As Zn Zn Zn Zn As As As As Zn Zn Zn Zn As As As As Zn Zn Zn Zn As As As As Zn Zn Zn Zn As As As As Zn Zn Zn Zn As As As As Zn Zn Zn Zn As As As As Zn Zn Zn Zn As As As As Zn Zn Zn Zn As As As As Zn Zn Zn Zn As As As As Zn Zn Zn Zn As As As As Zn Zn Zn Zn As As As As Zn Zn Zn Zn As As As As Zn Zn Zn Zn As As As As Zn Zn Zn Zn As As As As Zn Zn Te Sb Te Ge Te Sb Te Te Sb Te Ge Te Sb Te Te Sb Te Ge Te Sb Te Te Sb Te Ge Te Sb Te Te Sb Te Ge Te Sb Te Te Sb Te Ge Te Sb Te Te Sb Te Ge Te Sb Te Te Sb Te Ge Te Sb Te Te Sb Te Ge Te Sb Te Te Sb Te Ge Te Sb Te Te Sb Te Ge Te Sb Te Te Sb Te Ge Te Sb Te Te Sb Te Ge Te Sb Te Te Sb Te Ge Te Sb Te Te Sb Te Ge Te Sb Te Te Sb Te Ge Te Sb Te", "substrate_atoms": 144, "positions_from_the_learned_potential_A": [[-8.43, 6.19, 7.24], [-11.39, 2.58, 7.24], [-7.72, 4.0, 6.69], [-6.43, 0.39, 6.69], [-9.24, 3.06, 8.35], [-10.58, 6.67, 8.35], [-8.02, 1.01, 8.65], [-6.15, 4.62, 8.65], [-11.05, 0.87, 10.33], [-8.77, 4.47, 10.33], [-6.46, 3.09, 10.59], [-7.69, 6.69, 10.59], [-10.54, 4.14, 12.11], [-9.27, 0.53, 12.11], [-5.88, 6.38, 12.35], [-8.27, 2.77, 12.35], [-8.71, 6.38, 14.1], [-11.1, 2.77, 14.1], [-7.71, 4.14, 14.34], [-6.44, 0.53, 14.34], [-9.27, 3.07, 15.87], [-10.54, 6.68, 15.87], [-8.27, 0.84, 16.11], [-5.88, 4.44, 16.11], [-11.1, 0.84, 17.87], [-8.71, 4.44, 17.87], [-6.44, 3.07, 18.11], [-7.71, 6.68, 18.11], [-10.54, 4.14, 19.64], [-9.27, 0.53, 19.64], [-5.88, 6.38, 19.88], [-8.27, 2.77, 19.88], [-8.71, 6.38, 21.63], [-11.1, 2.77, 21.63], [-7.71, 4.14, 21.87], [-6.44, 0.53, 21.87], [-9.27, 3.07, 23.39], [-10.54, 6.68, 23.38], [-8.25, 0.85, 23.68], [-5.91, 4.46, 23.65], [-11.06, 0.91, 25.32], [-8.77, 4.53, 25.32], [-6.46, 3.08, 25.66], [-7.77, 6.7, 25.72], [-10.42, 4.19, 27.14], [-9.41, 0.58, 27.13], [-5.66, 6.31, 26.96], [-8.36, 2.73, 27.33], [-2.77, 6.19, 7.24], [-5.73, 2.58, 7.24], [-2.06, 4.0, 6.69], [-0.77, 0.39, 6.69], [-3.58, 3.06, 8.35], [-4.92, 6.67, 8.35], [-2.36, 1.01, 8.65], [-0.49, 4.62, 8.65], [-5.39, 0.87, 10.33], [-3.11, 4.47, 10.33], [-0.8, 3.09, 10.59], [-2.03, 6.69, 10.59], [-4.88, 4.14, 12.11], [-3.61, 0.53, 12.11], [-0.22, 6.38, 12.35], [-2.61, 2.77, 12.35], [-3.05, 6.38, 14.1], [-5.44, 2.77, 14.1], [-2.05, 4.14, 14.34], [-0.78, 0.53, 14.34], [-3.61, 3.07, 15.87], [-4.88, 6.68, 15.87], [-2.61, 0.84, 16.11], [-0.22, 4.44, 16.11], [-5.44, 0.84, 17.87], [-3.05, 4.44, 17.87], [-0.78, 3.07, 18.11], [-2.05, 6.68, 18.11], [-4.88, 4.14, 19.64], [-3.61, 0.53, 19.64], [-0.22, 6.38, 19.88], [-2.61, 2.77, 19.88], [-3.05, 6.38, 21.63], [-5.44, 2.77, 21.63], [-2.05, 4.14, 21.87], [-0.78, 0.53, 21.87], [-3.62, 3.09, 23.39], [-4.88, 6.69, 23.38], [-2.58, 0.86, 23.65], [-0.24, 4.47, 23.65], [-5.29, 1.0, 25.28], [-3.18, 4.54, 25.35], [-0.78, 3.07, 25.65], [-2.04, 6.67, 25.65], [-4.87, 4.08, 27.19], [-3.63, 0.51, 27.12], [-0.08, 6.36, 27.19], [-2.76, 2.74, 27.17], [-14.09, 6.19, 7.24], [-0.07, 2.58, 7.24], [-13.38, 4.0, 6.69], [-12.09, 0.39, 6.69], [-14.9, 3.06, 8.35], [-16.24, 6.67, 8.35], [-13.68, 1.01, 8.65], [-11.81, 4.62, 8.65], [-16.71, 0.87, 10.33], [-14.43, 4.47, 10.33], [-12.12, 3.09, 10.59], [-13.36, 6.69, 10.59], [-16.21, 4.14, 12.11], [-14.93, 0.53, 12.11], [-11.54, 6.38, 12.35], [-13.93, 2.77, 12.35], [-14.37, 6.38, 14.1], [-16.76, 2.77, 14.1], [-13.38, 4.14, 14.34], [-12.1, 0.53, 14.34], [-14.93, 3.07, 15.87], [-16.21, 6.68, 15.87], [-13.93, 0.84, 16.11], [-11.54, 4.44, 16.11], [-16.76, 0.84, 17.87], [-14.37, 4.44, 17.87], [-12.1, 3.07, 18.11], [-13.38, 6.68, 18.11], [-16.21, 4.14, 19.64], [-14.93, 0.53, 19.64], [-11.54, 6.38, 19.88], [-13.93, 2.77, 19.88], [-14.37, 6.38, 21.63], [-16.76, 2.77, 21.63], [-13.38, 4.14, 21.87], [-12.1, 0.53, 21.87], [-14.94, 3.08, 23.38], [-16.2, 6.69, 23.39], [-13.91, 0.86, 23.65], [-11.56, 4.46, 23.68], [-16.65, 0.92, 25.35], [-14.51, 4.6, 25.27], [-12.06, 3.1, 25.71], [-13.35, 6.69, 25.66], [-16.17, 4.14, 27.1], [-14.95, 0.47, 27.19], [-11.47, 6.34, 27.34], [-14.16, 2.7, 26.96], [-8.89, 1.54, 54.75], [-11.01, 2.73, 53.03], [-8.89, 3.92, 51.0], [-8.89, 1.49, 49.32], [-11.01, 2.69, 47.61], [-11.01, 0.28, 45.58], [-8.89, 1.47, 43.85], [-11.01, 2.71, 40.84], [-8.89, 3.91, 39.12], [-8.89, 1.5, 37.09], [-11.01, 2.7, 35.38], [-11.0, 0.23, 33.75], [-8.9, 1.47, 31.59], [-11.09, 2.62, 29.91], [-13.13, 1.54, 54.75], [-15.25, 2.73, 53.03], [-13.13, 3.92, 51.0], [-13.13, 1.49, 49.32], [-15.26, 2.69, 47.61], [-15.26, 0.28, 45.58], [-13.13, 1.47, 43.85], [-15.26, 2.71, 40.84], [-13.13, 3.91, 39.12], [-13.13, 1.5, 37.09], [-15.26, 2.7, 35.38], [-15.3, 0.27, 33.74], [-13.08, 1.42, 31.66], [-15.14, 2.64, 29.97], [-11.01, 5.15, 54.75], [-13.13, 6.33, 53.03], [-11.01, 0.31, 51.0], [-11.01, 5.1, 49.32], [-13.13, 6.3, 47.61], [-13.13, 3.89, 45.58], [-11.01, 5.08, 43.85], [-13.13, 6.32, 40.84], [-11.01, 0.3, 39.12], [-11.01, 5.11, 37.09], [-13.13, 6.3, 35.38], [-13.15, 3.86, 33.65], [-10.99, 5.07, 31.59], [-12.96, 6.27, 29.76], [-0.4, 1.54, 54.75], [-2.51, 2.73, 53.03], [-0.4, 3.92, 51.0], [-0.4, 1.49, 49.32], [-2.52, 2.69, 47.61], [-2.52, 0.28, 45.58], [-0.4, 1.47, 43.85], [-2.52, 2.71, 40.84], [-0.4, 3.91, 39.12], [-0.4, 1.5, 37.09], [-2.52, 2.7, 35.38], [-2.55, 0.33, 33.62], [-0.33, 1.44, 31.67], [-2.45, 2.68, 29.94], [-15.26, 5.15, 54.75], [-0.39, 6.33, 53.03], [-15.26, 0.31, 51.0], [-15.26, 5.1, 49.32], [-0.4, 6.3, 47.61], [-0.4, 3.89, 45.58], [-15.26, 5.08, 43.85], [-0.4, 6.32, 40.84], [-15.26, 0.3, 39.12], [-15.26, 5.11, 37.09], [-0.4, 6.3, 35.38], [-0.36, 3.94, 33.61], [-15.23, 5.02, 31.67], [-0.45, 6.29, 29.93], [-4.64, 1.54, 54.75], [-6.76, 2.73, 53.03], [-4.64, 3.92, 51.0], [-4.64, 1.49, 49.32], [-6.77, 2.69, 47.61], [-6.77, 0.28, 45.58], [-4.64, 1.47, 43.85], [-6.77, 2.71, 40.84], [-4.64, 3.91, 39.12], [-4.64, 1.5, 37.09], [-6.77, 2.7, 35.38], [-6.75, 0.26, 33.65], [-4.66, 1.41, 31.67], [-6.92, 2.68, 29.77], [-2.52, 5.15, 54.75], [-4.64, 6.33, 53.03], [-2.52, 0.31, 51.0], [-2.52, 5.1, 49.32], [-4.64, 6.3, 47.61], [-4.64, 3.89, 45.58], [-2.52, 5.08, 43.85], [-4.64, 6.32, 40.84], [-2.52, 0.3, 39.12], [-2.52, 5.11, 37.09], [-4.64, 6.3, 35.38], [-4.6, 3.88, 33.74], [-2.58, 5.04, 31.67], [-4.76, 6.25, 29.97], [-6.76, 5.15, 54.75], [-8.88, 6.33, 53.03], [-6.77, 0.31, 51.0], [-6.77, 5.1, 49.32], [-8.89, 6.3, 47.61], [-8.89, 3.89, 45.58], [-6.77, 5.08, 43.85], [-8.89, 6.32, 40.84], [-6.77, 0.3, 39.12], [-6.77, 5.11, 37.09], [-8.89, 6.3, 35.38], [-8.9, 3.84, 33.76], [-6.81, 5.03, 31.67], [-8.81, 6.22, 29.92]], "relaxed_positions_A": [[-8.43, 6.19, 7.24], [-11.39, 2.58, 7.24], [-7.72, 4.0, 6.69], [-6.43, 0.39, 6.69], [-9.24, 3.06, 8.35], [-10.58, 6.67, 8.35], [-8.02, 1.01, 8.65], [-6.15, 4.62, 8.65], [-11.05, 0.87, 10.33], [-8.77, 4.47, 10.33], [-6.46, 3.09, 10.59], [-7.69, 6.69, 10.59], [-10.54, 4.14, 12.11], [-9.27, 0.53, 12.11], [-5.88, 6.38, 12.35], [-8.27, 2.77, 12.35], [-8.71, 6.38, 14.1], [-11.1, 2.77, 14.1], [-7.71, 4.14, 14.34], [-6.44, 0.53, 14.34], [-9.27, 3.07, 15.87], [-10.54, 6.68, 15.87], [-8.27, 0.84, 16.11], [-5.88, 4.44, 16.11], [-11.1, 0.84, 17.87], [-8.71, 4.44, 17.87], [-6.44, 3.07, 18.11], [-7.71, 6.68, 18.11], [-10.54, 4.14, 19.64], [-9.27, 0.53, 19.64], [-5.88, 6.38, 19.88], [-8.27, 2.77, 19.88], [-8.71, 6.38, 21.63], [-11.1, 2.77, 21.63], [-7.71, 4.14, 21.87], [-6.44, 0.53, 21.87], [-9.27, 3.06, 23.38], [-10.54, 6.67, 23.38], [-8.24, 0.84, 23.67], [-5.92, 4.45, 23.66], [-11.0, 0.93, 25.31], [-8.81, 4.53, 25.32], [-6.44, 3.09, 25.66], [-7.79, 6.71, 25.69], [-10.42, 4.15, 27.17], [-9.4, 0.55, 27.16], [-5.65, 6.27, 26.81], [-8.37, 2.71, 27.24], [-2.77, 6.19, 7.24], [-5.73, 2.58, 7.24], [-2.06, 4.0, 6.69], [-0.77, 0.39, 6.69], [-3.58, 3.06, 8.35], [-4.92, 6.67, 8.35], [-2.36, 1.01, 8.65], [-0.49, 4.62, 8.65], [-5.39, 0.87, 10.33], [-3.11, 4.47, 10.33], [-0.8, 3.09, 10.59], [-2.03, 6.69, 10.59], [-4.88, 4.14, 12.11], [-3.61, 0.53, 12.11], [-0.22, 6.38, 12.35], [-2.61, 2.77, 12.35], [-3.05, 6.38, 14.1], [-5.44, 2.77, 14.1], [-2.05, 4.14, 14.34], [-0.78, 0.53, 14.34], [-3.61, 3.07, 15.87], [-4.88, 6.68, 15.87], [-2.61, 0.84, 16.11], [-0.22, 4.44, 16.11], [-5.44, 0.84, 17.87], [-3.05, 4.44, 17.87], [-0.78, 3.07, 18.11], [-2.05, 6.68, 18.11], [-4.88, 4.14, 19.64], [-3.61, 0.53, 19.64], [-0.22, 6.38, 19.88], [-2.61, 2.77, 19.88], [-3.05, 6.38, 21.63], [-5.44, 2.77, 21.63], [-2.05, 4.14, 21.87], [-0.78, 0.53, 21.87], [-3.61, 3.07, 23.39], [-4.88, 6.67, 23.39], [-2.57, 0.84, 23.65], [-0.26, 4.45, 23.65], [-5.22, 1.03, 25.28], [-3.19, 4.55, 25.34], [-0.78, 3.07, 25.64], [-2.05, 6.68, 25.63], [-4.88, 4.07, 27.24], [-3.62, 0.47, 27.17], [-0.04, 6.31, 27.07], [-2.8, 2.7, 27.07], [-14.09, 6.19, 7.24], [-0.07, 2.58, 7.24], [-13.38, 4.0, 6.69], [-12.09, 0.39, 6.69], [-14.9, 3.06, 8.35], [-16.24, 6.67, 8.35], [-13.68, 1.01, 8.65], [-11.81, 4.62, 8.65], [-16.71, 0.87, 10.33], [-14.43, 4.47, 10.33], [-12.12, 3.09, 10.59], [-13.36, 6.69, 10.59], [-16.21, 4.14, 12.11], [-14.93, 0.53, 12.11], [-11.54, 6.38, 12.35], [-13.93, 2.77, 12.35], [-14.37, 6.38, 14.1], [-16.76, 2.77, 14.1], [-13.38, 4.14, 14.34], [-12.1, 0.53, 14.34], [-14.93, 3.07, 15.87], [-16.21, 6.68, 15.87], [-13.93, 0.84, 16.11], [-11.54, 4.44, 16.11], [-16.76, 0.84, 17.87], [-14.37, 4.44, 17.87], [-12.1, 3.07, 18.11], [-13.38, 6.68, 18.11], [-16.21, 4.14, 19.64], [-14.93, 0.53, 19.64], [-11.54, 6.38, 19.88], [-13.93, 2.77, 19.88], [-14.37, 6.38, 21.63], [-16.76, 2.77, 21.63], [-13.38, 4.14, 21.87], [-12.1, 0.53, 21.87], [-14.93, 3.06, 23.38], [-16.2, 6.68, 23.39], [-13.89, 0.84, 23.66], [-11.57, 4.45, 23.67], [-16.63, 0.94, 25.34], [-14.59, 4.64, 25.28], [-12.03, 3.1, 25.68], [-13.38, 6.7, 25.67], [-16.19, 4.08, 27.16], [-14.94, 0.47, 27.24], [-11.45, 6.31, 27.24], [-14.17, 2.67, 26.8], [-8.88, 1.52, 54.78], [-11.0, 2.71, 53.06], [-8.88, 3.9, 51.02], [-8.88, 1.48, 49.35], [-11.0, 2.67, 47.64], [-11.0, 0.27, 45.6], [-8.88, 1.46, 43.88], [-11.0, 2.7, 40.87], [-8.88, 3.89, 39.15], [-8.88, 1.48, 37.11], [-11.0, 2.68, 35.4], [-10.99, 0.21, 33.76], [-8.9, 1.43, 31.56], [-11.1, 2.56, 29.93], [-13.13, 1.52, 54.78], [-15.24, 2.71, 53.06], [-13.13, 3.9, 51.02], [-13.13, 1.48, 49.35], [-15.25, 2.67, 47.64], [-15.25, 0.27, 45.6], [-13.13, 1.46, 43.88], [-15.25, 2.7, 40.87], [-13.13, 3.89, 39.15], [-13.13, 1.48, 37.11], [-15.25, 2.68, 35.4], [-15.3, 0.25, 33.77], [-13.07, 1.39, 31.73], [-15.16, 2.59, 30.03], [-11.0, 5.13, 54.78], [-13.12, 6.32, 53.06], [-11.0, 0.29, 51.02], [-11.0, 5.09, 49.35], [-13.13, 6.28, 47.64], [-13.13, 3.87, 45.6], [-11.0, 5.06, 43.88], [-13.13, 6.31, 40.87], [-11.0, 0.28, 39.15], [-11.0, 5.09, 37.11], [-13.13, 6.29, 35.4], [-13.14, 3.84, 33.66], [-10.99, 5.04, 31.57], [-12.98, 6.24, 29.76], [-0.39, 1.52, 54.78], [-2.51, 2.71, 53.06], [-0.39, 3.9, 51.02], [-0.39, 1.48, 49.35], [-2.51, 2.67, 47.64], [-2.51, 0.27, 45.6], [-0.39, 1.46, 43.88], [-2.51, 2.7, 40.87], [-0.39, 3.89, 39.15], [-0.39, 1.48, 37.11], [-2.51, 2.68, 35.4], [-2.56, 0.29, 33.65], [-0.34, 1.41, 31.69], [-2.45, 2.65, 29.94], [-15.25, 5.13, 54.78], [-0.38, 6.32, 53.06], [-15.25, 0.29, 51.02], [-15.25, 5.09, 49.35], [-0.39, 6.28, 47.64], [-0.39, 3.87, 45.6], [-15.25, 5.06, 43.88], [-0.39, 6.31, 40.87], [-15.25, 0.28, 39.15], [-15.25, 5.09, 37.11], [-0.39, 6.29, 35.4], [-0.35, 3.9, 33.64], [-15.24, 4.99, 31.68], [-0.45, 6.26, 29.93], [-4.63, 1.52, 54.78], [-6.75, 2.71, 53.06], [-4.63, 3.9, 51.02], [-4.64, 1.48, 49.35], [-6.76, 2.67, 47.64], [-6.76, 0.27, 45.6], [-4.64, 1.46, 43.88], [-6.76, 2.7, 40.87], [-4.63, 3.89, 39.15], [-4.64, 1.48, 37.11], [-6.76, 2.68, 35.4], [-6.74, 0.23, 33.66], [-4.65, 1.38, 31.69], [-6.9, 2.64, 29.77], [-2.51, 5.13, 54.78], [-4.63, 6.32, 53.06], [-2.51, 0.29, 51.02], [-2.51, 5.09, 49.35], [-4.64, 6.28, 47.64], [-4.64, 3.87, 45.6], [-2.51, 5.06, 43.88], [-4.64, 6.31, 40.87], [-2.51, 0.28, 39.15], [-2.51, 5.09, 37.11], [-4.64, 6.29, 35.4], [-4.58, 3.86, 33.77], [-2.56, 5.02, 31.69], [-4.74, 6.21, 30.03], [-6.76, 5.13, 54.78], [-8.87, 6.32, 53.06], [-6.76, 0.29, 51.02], [-6.76, 5.09, 49.35], [-8.88, 6.28, 47.64], [-8.88, 3.87, 45.6], [-6.76, 5.06, 43.88], [-8.88, 6.31, 40.87], [-6.76, 0.28, 39.15], [-6.76, 5.09, 37.11], [-8.88, 6.29, 35.4], [-8.9, 3.82, 33.76], [-6.81, 5.0, 31.73], [-8.78, 6.16, 29.93]], "largest_force_eV_per_A": 0.026}, "notes_on_the_results": {"warnings": ["Spin–orbit coupling may close or invert GeSb₂Te₄'s gap, so its edges may be out by a few tenths of an eV.", "The comparison with measurements had no search of the whole zone, and took every spin–orbit shift from r²SCAN, so it doesn't test how the edges of ZnAs and GeSb₂Te₄ are found here."]}, "run_times": ["structure search with the learned potential PET-MAD and D3 (256 atoms): 348 s on 16 vCPUs (AMD EPYC).", "r²SCAN+rVV10 potentials and edges of a bulk crystal in our DFT code, 2 runs (7 to 16 atoms): 7 to 18 s each on 16 vCPUs (AMD EPYC, Intel Xeon).", "HSE06 band edges of a bulk crystal in our DFT code, 2 runs (7 to 16 atoms): 13 to 31 s each on 16 vCPUs (AMD EPYC).", "r²SCAN+rVV10 relaxation of a slab in our DFT code, 3 runs (112 to 256 atoms): 179 to 1,474 s each on 16 vCPUs (Intel Xeon).", "r²SCAN+rVV10 single point of a slab in our DFT code (256 atoms): 506 s on 60 vCPUs (Intel Xeon).", "r²SCAN+rVV10 single point of a slab in our DFT code, 2 runs (112 to 144 atoms): 287 to 313 s each on 16 vCPUs (Intel Xeon).", "HSE06 band edges of ZnAs, at listed points and over the zone, in our DFT code (16 atoms): 15 s on 16 vCPUs (AMD EPYC).", "HSE06 band edges of GeSb₂Te₄, at listed points and over the zone, in our DFT code (7 atoms): 35 s on 16 vCPUs (Intel Xeon).", "HSE06 band edges of GeSb₂Te₄ over the zone, without and with spin–orbit coupling, each started from r²SCAN, in our DFT code (7 atoms): 131 s on 16 vCPUs (Intel Xeon)."]}